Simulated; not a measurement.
{"formula": "La3Pd4Pt2Si6", "space_group": "P4mm", "property": "electric field gradients and quadrupole couplings", "method": {"name": "r²SCAN", "program": "dft", "known_error": "In our tests on 74 crystals, 83 quadrupole couplings of various elements lay typically 10% from the measured ones, and within 25% four times in five, though small ones can be far off."}, "notes": ["Spin–orbit coupling is left out, which can move the gradients at and beside Pt. In our tests it moved some heavy elements' by next to nothing, and Bi's in Bi₂Se₃ by over half."], "caution": "Some of these results are doubtful; see the notes after them.", "values": {"sites": null}, "structure": {"cell": {"a": 4.304, "c": 29.699}, "sites": [["La", "1a", 0, 0, 0], ["La", "1a", 0, 0, 0.3325], ["La", "1a", 0, 0, 0.6662], ["La", "1b", 0.5, 0.5, 0.1632], ["La", "1b", 0.5, 0.5, 0.4961], ["La", "1b", 0.5, 0.5, 0.8297], ["Pd", "1a", 0, 0, 0.4544], ["Pd", "1a", 0, 0, 0.7881], ["Pd", "2c", 0.5, 0, 0.2479], ["Pd", "2c", 0.5, 0, 0.5816], ["Pd", "2c", 0.5, 0, 0.9152], ["Pt", "1a", 0, 0, 0.1214], ["Pt", "1b", 0.5, 0.5, 0.0417], ["Pt", "1b", 0.5, 0.5, 0.3743], ["Pt", "1b", 0.5, 0.5, 0.7079], ["Si", "1a", 0, 0, 0.205], ["Si", "1a", 0, 0, 0.539], ["Si", "1a", 0, 0, 0.8727], ["Si", "1b", 0.5, 0.5, 0.2909], ["Si", "1b", 0.5, 0.5, 0.6245], ["Si", "1b", 0.5, 0.5, 0.9581], ["Si", "2c", 0.5, 0, 0.0816], ["Si", "2c", 0.5, 0, 0.4144], ["Si", "2c", 0.5, 0, 0.7481]], "relaxed_in": "r²SCAN", "starting_structure": "a guess, made by putting other elements into another crystal's structure, and relaxing or resizing it with learned potentials"}, "ground_state": {"method": "r²SCAN", "program": "dft", "energy_above_hull_meV_per_atom": 9, "magnetic_order": "none"}, "notes_on_the_results": {"notes": ["The gradients are for atoms at rest. Vzz is the tensor's principal value of largest size, in 10²¹ V/m², and η its asymmetry. A site's number counts its element's sites in the structure's order. None is given as a value, since a gradient at Pt didn't settle.", "The gradient at Pt1 didn't settle, since its Vzz of about +2.47 changes by 1.09 on a coarser mesh of k-points.", "The gradient at Pt2 didn't settle, since its Vzz of about +2.60 changes by 1.31 on a coarser mesh of k-points.", "The gradient at Pt3 didn't settle, since its Vzz of about +1.92 changes by 1.02 on a coarser mesh of k-points.", "The gradient at Pt4 didn't settle, since its Vzz of about +1.63 changes by 1.07 on a coarser mesh of k-points.", "Vzz at other sites: La1 +4.65, La2 +4.87, La3 +4.61, La4 +4.98, La5 +3.56, La6 +3.52, Pd1 +0.12, Pd2 +0.07, Pd3 +1.41, Pd4 +1.27, Pd5 +1.43, Si1 +0.31, Si2 +0.55, Si3 +0.50, Si4 +0.23, Si5 +0.19, Si6 +0.29, Si7 −2.76, Si8 −3.34, Si9 −3.34. Vzz at Pd1 and Pd2 is unsure, since it changes much with the k-points.", "At another element's site that isn't called unsure, a coarser mesh of k-points may change the gradient by up to a quarter, or by 0.04 × 10²¹ V/m² where it is small."]}, "run_times": {"this_property": ["r²SCAN single point with electric field gradients, 2 runs (30 atoms, 800 eV cutoff): 3.2 min (98 k-points) and 4.9 min (196 k-points) on 16 vCPUs (Intel Xeon)."]}}